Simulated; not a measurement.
{"formula": "Ba3Au4", "space_group": "Immm", "property": "orbital make-up of the electronic states", "method": {"name": "r²SCAN, with Löwdin's projections of the states", "program": "our DFT code", "known_error": "In our tests on 61 crystals, our DFT code and VASP agreed within 0.05 eV on a centre and 1 point on a share nine times in ten, but another choice of orbitals often changes a share by 10 to 60% of itself, and typically moves a centre by 0.1 eV, or by 0.3 for an early metal's d and 0.7 for a metal's p."}, "notes": ["Our DFT code projects the states on free atoms' orbitals, made orthogonal by Löwdin's method, and our own script averages over energy, so counts and shares are approximate.", "A shell's centre is the mean energy of the middle 80% of its filled states, over all its element's atoms, and its marks are the means around their 10% and 90% points. Its count includes its share of the bonds, so a formally empty shell has one too.", "Energies are from the Fermi level, and states are counted down to −12 eV, or −17 for Ba 5p. A shell may have gaps between its marks, so its centre is a mean and needn't be a level. Weight in a distant band can pull a mark far out, and the centre too.", "Densities of states are of both spins, and are converged to about 5%, except beside narrow peaks and in dips. Those at the Fermi level are averaged over about 0.1 eV, so beside a steep edge they take in its tail.", "The rest of the states lies in shells that aren't named, such as most elements' outer s, or in no orbital, as between the atoms. Most metals' empty p shells aren't projected on, so their neighbours' counts and shares take in part of that weight.", "The empty d shell of Ba is projected on for the shares, and not for the counts.", "The d shell of Ba is wide enough to take in part of the neighbours' states, so its weight at the Fermi level can be too high.", "These states are calculated without spin–orbit coupling, which would split Au 5d and Ba 5p."], "structure": {"cell": {"a": 4.447, "b": 4.718, "c": 21.268}, "sites": [["Ba", "2a", 0, 0, 0], ["Ba", "4j", 0.5, 0, 0.3181], ["Au", "4i", 0, 0, 0.4344], ["Au", "4j", 0.5, 0, 0.1482]], "relaxed_in": "r²SCAN", "starting_structure": "a guess, made by putting other elements into another crystal's structure, and relaxing or resizing it with learned potentials"}, "values": {"filled_shells": {"Ba 5p": {"electrons_per_atom": 6.0, "centre_eV": -14.2, "lower_mark_eV": -14.4, "upper_mark_eV": -14.0}, "Au 5d": {"electrons_per_atom": 9.8, "centre_eV": -4.5, "lower_mark_eV": -5.4, "upper_mark_eV": -3.5}}, "states_at_the_fermi_level_per_eV_per_atom": 0.65, "mean_states_per_eV_per_atom_in_ranges_from_the_fermi_level": {"−1.5 to 0 eV": 0.31, "−0.3 to 0 eV": 0.52, "0 to 0.3 eV": 0.56, "0 to 1.5 eV": 0.86}, "shares_at_the_fermi_level_percent": {"Ba 5d": 59, "Au 5d": 3, "the rest": 38}, "states_at_the_fermi_level_per_eV_per_atom_of_its_element": {"Ba 5d": 0.9, "Au 5d": 0.039}}, "ground_state": {"method": "r²SCAN", "program": "our DFT code", "energy_above_hull_meV_per_atom": 2, "magnetic_order": "none"}, "notes_on_the_results": {"notes": ["Within 1.5 eV of the Fermi level the density of states, per eV and atom and averaged over about 0.1 eV, is highest (1.54) at +1.35 eV. Within 1.5 eV of the Fermi level it is lowest (0.17) at −0.75 eV."]}, "run_times": {"this_property": ["Our DFT code, r²SCAN single point with density of states, 2 runs (7 atoms, 8×8×8 k-mesh, 15×15×15 k-mesh for the density of states): 40 to 41 s each on 16 vCPUs (AMD EPYC).", "Of these, the runs added for the analysis of the shells (methods run: r²SCAN) used 11 vCPU-minutes.", "Of these, the runs added for the analysis of the Fermi level (methods run: r²SCAN) used 11 vCPU-minutes.", "A calculation may also rest on runs that weren't added for it."]}}